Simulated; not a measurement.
{"capacitor": "A film of wurtzite GaN (0001), 8 cation planes thick, at the polar bulk's lattice, between Ta-ended TaN(111) electrodes", "model": "It's a periodic stack at 0 K, which starts as one domain with abrupt, coherent interfaces, though the search may move their outermost anions. One slab of the electrode joins the film's top to the next image's bottom, which shorts the capacitor. The cell's area is 8.8 Å², each plane has 1 of the film's cations, and the electrodes are strained onto it. Unless a change is named, the film starts stoichiometric, in whole bilayers. Polarisation is counted from the flat, layered form's, so it points to the metal-polar face.", "method": "Plane-wave PAW DFT in VASP 6.6.1 at 520 eV, with 16 irreducible k-points, Gaussian smearing of 0.15 eV and no spin. For each face the learned potential PET-MAD proposed structures, from a basin-hopping search of the registry and the outermost atoms' places, at one orientation of the electrode. Where it found several low ones, they were ranked by three DFT steps each, in a film of 6 cation planes whose middle was held as in the bulk. The whole stack's atoms and its third cell vector were then relaxed in r²SCAN+rVV10, with PET-MAD proposing the steps. Every other method is a single point on that structure. A barrier is the distance from the Fermi level to the film's band edge, extrapolated to its outermost cations along the straight line of the electrostatic potential at its middle's atoms, whose slope is the field. In a polar (001) fluorite that line is fitted with a tail from each face, which falls to 31% a plane, so its field is the one that the middle would have without the faces' distortions. r²SCAN+rVV10's edges are those of a crystal that repeats the film's middle, on a Γ-centred mesh and without spin–orbit coupling. Each other method's edges are those, moved by its difference from r²SCAN+rVV10 in the bulk. r²SCAN+rVV10, PBEsol, LDA and RPBE, whose gaps are too small, are each self-consistent in the whole stack. The values with HSE06's edges keep r²SCAN+rVV10's potential and Fermi level in the stack. Here HSE06 is also self-consistent in the whole stack, electrode included, on a coarser mesh of 5 irreducible k-points. Its difference from r²SCAN+rVV10 on that mesh is added to r²SCAN+rVV10's values on the usual one. A hybrid isn't reliable in metals, so neither HSE06 value is a reference for the other. As a second code, Quantum ESPRESSO 7.5 repeats PBEsol on the same structure and k-points, with PseudoDojo's norm-conserving pseudopotentials at 84 Ry.", "known_errors": "These ideal interfaces miss our marks against measured ones, which are rough, oxidised and full of defects. Our 52 barriers with HSE06's edges are a mean of 0.6 eV (28%) off, counting three that we couldn't calculate as wholly wrong, and their changes between electrodes 0.47 eV (94%), with 71% of signs right. In GaN the Fermi level always came out too near the valence band, by up to 1.2 eV. In our own tests, HSE06 in the whole stack differed from its edges alone by a mean of 0.15 eV, and by up to 0.7 (25%). An electrode twice as thick moved two stacks' barriers by up to 0.07 eV (3%), and Quantum ESPRESSO matched VASP's PBEsol barriers to a mean of 0.01 eV (under 1%). Faces of nearly the same energy can have very different barriers, and the search can miss a lower one. Between HfO₂, Hf₀.₅Zr₀.₅O₂ and ZrO₂ on one electrode, beyond the usual shift between those films, 30% of the barriers differed by over 0.25 eV (14% of their mean), and the worst by 2.5 eV, which can reverse the change on switching. So such a difference may come from the face that was found, and not from the film or electrode.", "numerical_checks": "The relaxation took 6 DFT points, and left a largest force of 0.030 eV/Å. A single point with spin ended with no moment over 0.05 µB. A finer k-mesh moves PBEsol's barriers by up to 0.026 eV (1.4% of its gap), and the voltage across the film from -0.470 to -0.446 V (by 5%).", "doubts": ["Some of these results are doubtful; see the notes after them."], "the_film's_bulk": {"lattice": "stress-free", "atoms_in_its_cell": 4, "that_cell's_r²SCAN+rVV10_edges_A": [3.181, 3.181, 5.181], "angles_deg": [90.0, 90.0, 120.0], "gaps_eV": {"r²SCAN+rVV10": 2.32, "PBEsol": 1.91, "LDA": 1.96, "RPBE": 2.01, "TASK": 3.0, "HSE06": 3.25}, "the_polar_phase's_r²SCAN+rVV10_polarisation_across_the_film_uC_per_cm2": 133.9, "its_PBEsol_optical_permittivity": 5.9}, "the_electrodes": {"crystal": "rock-salt TaN", "face": "Ta-ended TaN(111)", "r²SCAN+rVV10_bulk_a_b_c_A": [4.387, 4.387, 4.387], "principal_strains_to_fit_the_film_percent": [2.5, 2.5], "atomic_planes": 7, "atoms_in_its_first_plane": {"Ta": 1}}, "outcome_polarised_upwards": "It stays polar, with 99% of the bulk's polarisation across its middle.", "barriers_at_the_bottom_and_top_eV": {"HSE06's edges on r²SCAN+rVV10's line-up": {"for_electrons": [0.91, 0.49], "for_holes": [2.37, 2.79]}, "r²SCAN+rVV10": {"for_electrons": [0.54, 0.11], "for_holes": [1.8, 2.23]}, "PBEsol": {"for_electrons": [0.36, -0.11], "for_holes": [1.58, 2.05]}, "LDA": {"for_electrons": [0.4, -0.08], "for_holes": [1.59, 2.07]}, "RPBE": {"for_electrons": [0.39, -0.05], "for_holes": [1.65, 2.08]}, "HSE06 in the whole stack": {"for_electrons": [0.87, 0.55], "for_holes": [2.4, 2.72]}, "PBEsol in Quantum ESPRESSO": {"for_electrons": [0.35, -0.12], "for_holes": [1.6, 2.07]}}, "upward_field_in_the_film_MV_per_cm": {"r²SCAN+rVV10": -2.4, "PBEsol": -2.6, "LDA": -2.7, "RPBE": -2.4, "HSE06 in the whole stack": -1.8, "PBEsol in Quantum ESPRESSO": -2.6}, "barriers_on_the_coarser_mesh_eV": {"r²SCAN+rVV10": {"for_electrons": [0.39, 0.39], "for_holes": [1.95, 1.95]}, "HSE06": {"for_electrons": [0.73, 0.83], "for_holes": [2.55, 2.45]}}, "notes_on_the_results": {"doubts": ["In this stack, the top face reacted in the search and isn't abrupt, as the electrode took 1 of the film's N in each cell, against 1 of its cations in a plane.", "In this stack, in r²SCAN+rVV10 a band edge at a face is within 0.3 eV of the Fermi level or past it, so carriers may spill into the film and screen it more than they would with the true gap.", "The coarser k-mesh moves r²SCAN+rVV10's barriers by up to 0.28 eV (12% of its gap), so HSE06's difference from it there may not carry over to the usual one."]}, "run_times": ["search for an interface's structure with the learned potential PET-MAD, 2 runs (15 atoms): 49 to 68 s each on 32 vCPUs (AMD EPYC, Intel Xeon).", "first relaxation of a capacitor with the learned potential PET-MAD, 3 runs (19 to 23 atoms): 14 to 17 s each on 8 vCPUs (AMD EPYC).", "PBEsol single points of a capacitor, and of a crystal that repeats its film's middle, in Quantum ESPRESSO (23 atoms): 154 s on 32 vCPUs (Intel Xeon)."]}